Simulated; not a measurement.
{"property": "segregation of a dopant, solute or vacancy to a planar fault", "host": "Ru", "host_structure": "hcp", "fault": "top of the slip by 1/3[-1 2 -1 0] on (1 0 -1 0)", "guest": "Rh on a site of Ru", "series": ["Guests on sites of Ru at the top of the slip by 1/3[-1 2 -1 0] on (1 0 -1 0) in hcp Ru"], "definition": "A segregation energy is that of the cell with the guest at a site, less that with it at the reference, 10.2 Å from the fault's middle. A negative one means that the fault binds the guest. The crystal has slipped by 0.40 of the vector, where its energy is highest, so a negative one lowers the barrier to slip.", "method": "r²SCAN, with plane waves and PAW, in a fixed periodic cell of 144 sites, in which the faults lie 21 Å apart and the guest 10.1 Å from its images. The learned potential PET-MAD, which knows no charge, relaxed 15 starts, with the guest or its neighbours pushed off each site. r²SCAN relaxed every atom, from each ideal site, keeping each start's symmetry, with each atomic plane's centre held sideways. The plane waves faded out smoothly about a cutoff of 450 eV, with Gaussian smearing of 0.2 eV, and energies are taken to zero width. It was relaxed on 4×4×1 k-points, and its energy is on 6×6×2. The DFT code's search for lower electronic states ran on each final structure, on the coarser mesh, and included magnetic ones. PBEsol and RPBE repeated the main sites as single points on r²SCAN's structures, at 360 and 360 eV. The structures were scaled by 0.996 for PBEsol and 1.011 for RPBE, which brings the pure host to that functional's own volume. There is no spin–orbit coupling, and no vibration or temperature. Neighbours are listed out to 3.22 Å, or to 1.22 times the nearest one's distance if that is more.", "known_errors": "These segregation energies haven't been checked against measurements. Wider or longer cells, or denser k-meshes, moved the energies of ten substitutional solutes in nonmagnetic elemental metals by 0.005 eV (5%) on average, and at most by 0.02. Larger cells weren't tried in compounds. A search with three times the starts and no symmetry changed one of 13 cases drawn at random, none of them an interstitial, by over 0.01 eV. That was Ni in TiN, by 0.06, which can leave its site in several directions. A metal's expansion is an estimate, corrected by the finer mesh's stress and a guessed stiffness, and can differ by 0.05 Å from its relaxed structure's.", "doubts": ["Some of these results are doubtful; see the notes after them."], "segregation_energy_on_the_site_nearest_the_fault's_middle_eV": {"r2SCAN": -0.116, "PBEsol": -0.107, "RPBE": -0.115}, "agreement": "The methods agree on the sign. They span 0.009, or 8% of their mean size.", "sites": [{"height_ang": -0.83, "segregation_energy_eV": {"r2SCAN": -0.116, "PBEsol": -0.107, "RPBE": -0.115}, "r2SCAN": {"without_the_guest": {"neighbours_ang": "1 Ru at 2.570, 4 Ru at 2.678, 2 Ru at 2.704, 2 Ru at 2.724, 2 Ru at 2.911, 2 Ru at 3.152", "bader_charge_e": 0.0}, "neighbours_ang": "1 Ru at 2.577, 2 Ru at 2.682, 2 Ru at 2.688, 1 Ru at 2.708, 1 Ru at 2.716, 1 Ru at 2.727, 1 Ru at 2.739, 2 Ru at 2.908, 2 Ru at 3.167", "move_off_the_site_ang": 0.0, "bader_charge_e": -0.22, "segregation_on_the_coarser_mesh_eV": -0.11}}, {"height_ang": -1.73, "segregation_energy_eV": {"r2SCAN": -0.019, "PBEsol": -0.025, "RPBE": -0.024}, "r2SCAN": {"without_the_guest": {"neighbours_ang": "1 Ru at 2.570, 2 Ru at 2.589, 2 Ru at 2.639, 4 Ru at 2.678, 2 Ru at 2.704", "bader_charge_e": 0.0}, "neighbours_ang": "1 Ru at 2.583, 2 Ru at 2.612, 2 Ru at 2.662, 4 Ru at 2.694, 2 Ru at 2.704", "move_off_the_site_ang": 0.02, "bader_charge_e": -0.24, "segregation_on_the_coarser_mesh_eV": -0.024}}, {"height_ang": -3.2, "segregation_energy_eV": {"r2SCAN": 0.027}, "r2SCAN": {"without_the_guest": {"neighbours_ang": "2 Ru at 2.589, 4 Ru at 2.647, 2 Ru at 2.704, 4 Ru at 2.725", "bader_charge_e": 0.01}, "neighbours_ang": "2 Ru at 2.610, 4 Ru at 2.654, 2 Ru at 2.709, 2 Ru at 2.723, 2 Ru at 2.734", "move_off_the_site_ang": 0.02, "bader_charge_e": -0.22, "segregation_on_the_coarser_mesh_eV": 0.026}}, {"height_ang": -8.68, "segregation_energy_eV": {"r2SCAN": 0.029}, "r2SCAN": {"without_the_guest": {"neighbours_ang": "6 Ru at 2.642, 2 Ru at 2.696, 4 Ru at 2.704", "bader_charge_e": 0.0}, "neighbours_ang": "6 Ru at 2.654, 6 Ru at 2.708", "move_off_the_site_ang": 0.0, "bader_charge_e": -0.22, "segregation_on_the_coarser_mesh_eV": 0.03}}, {"height_ang": 10.25, "role": "the reference", "stands_at_eV": 0.0, "r2SCAN": {"without_the_guest": {"neighbours_ang": "6 Ru at 2.642, 6 Ru at 2.705", "bader_charge_e": 0.0}, "neighbours_ang": "4 Ru at 2.651, 2 Ru at 2.656, 4 Ru at 2.709, 2 Ru at 2.716", "move_off_the_site_ang": 0.0, "bader_charge_e": -0.23}}], "relaxation_volume_at_the_reference_from_the_cell's_pressure_r2SCAN_ang3": 0.2, "clean_fault_r2SCAN": {"energy_mJ_per_m2": 1213, "expansion_along_the_normal_ang": 0.19, "volume_for_each_site_ang3": 13.62}, "perfect_crystal_r2SCAN": {"space_group": "P6_3/mmc (194)", "unstrained_cell_to_which_the_indices_refer": {"a_ang": 2.704, "b_ang": 2.704, "c_ang": 4.263, "alpha": 90.0, "beta": 90.0, "gamma": 120.0}, "bulk_modulus_at_fixed_shape_and_sites_GPa": 338}, "structures_r2SCAN": {"about": "The atoms are those nearest the guest, in Å from it, with z along the fault's normal.", "cell_ang": [[5.409, -8.525, 0.0], [5.409, 8.525, 0.0], [0.27, 0.0, 21.272]], "at_a_height_of_-0.83_ang": ["Rh 0.000 0.000 0.000", "Ru 0.277 0.000 2.562", "Ru 1.354 2.137 -0.891", "Ru 1.354 -2.137 -0.891", "Ru -1.352 2.145 -0.891", "Ru -1.352 -2.145 -0.891", "Ru -2.708 0.000 -0.005", "Ru 2.716 0.000 -0.002", "Ru -1.356 0.000 -2.366", "Ru 1.363 0.000 -2.376", "Ru -1.080 2.127 1.663", "Ru -1.080 -2.127 1.663", "Ru 1.629 2.143 1.668", "Ru 1.629 -2.143 1.668", "Ru -2.434 0.000 2.553", "Ru 0.001 2.128 -3.162", "Ru 0.001 -2.128 -3.162", "Ru 2.973 0.000 2.554", "Ru 0.005 4.266 0.000", "Ru 0.005 -4.266 0.000", "Ru 0.273 2.134 4.029", "Ru 0.273 -2.134 4.029", "Ru -3.785 -2.130 1.664", "Ru -3.785 2.130 1.664", "Ru -4.055 -2.134 -0.892", "Ru -4.055 2.134 -0.892", "Ru -2.703 -2.132 -3.161", "Ru -2.703 2.132 -3.161", "Ru 2.708 2.133 -3.161", "Ru 2.708 -2.133 -3.161"], "at_the_reference": ["Rh 0.000 0.000 0.000", "Ru -1.354 -2.144 0.776", "Ru -1.354 2.144 0.776", "Ru 1.354 -2.144 0.776", "Ru 1.354 2.144 0.776", "Ru 0.000 -2.144 -1.569", "Ru 0.000 2.144 -1.569", "Ru 2.708 0.000 0.004", "Ru -2.708 0.000 0.004", "Ru 1.357 0.000 2.345", "Ru -1.357 0.000 2.345", "Ru -1.353 0.000 -2.355", "Ru 1.353 0.000 -2.355", "Ru 0.000 -2.130 3.122", "Ru 0.000 2.130 3.122", "Ru 2.704 -2.131 -1.566", "Ru 2.704 2.131 -1.566", "Ru -2.704 -2.131 -1.566", "Ru -2.704 2.131 -1.566", "Ru 0.000 4.267 0.000", "Ru 0.000 -4.267 0.000", "Ru -1.352 -2.133 -3.903", "Ru -1.352 2.133 -3.903", "Ru 1.352 -2.133 -3.903", "Ru 1.352 2.133 -3.903", "Ru 4.057 -2.131 0.775", "Ru 4.057 2.131 0.775", "Ru 2.705 -2.132 3.123", "Ru 2.705 2.132 3.123", "Ru -2.705 -2.132 3.123"]}, "notes_on_the_results": {"doubts": ["The two farthest sites differ by 0.029 eV, or 25% of the largest energy near the fault, so the reference is that uncertain."]}, "run_times": ["r²SCAN relaxation of the perfect crystal, in the DFT code (2 atoms): 19 s on 8 vCPUs (AMD EPYC).", "r²SCAN single points of the perfect crystal, in the DFT code (18 atoms): 277 s on 8 vCPUs (AMD EPYC).", "r²SCAN relaxations and single points along a slip, in the DFT code (18 atoms): 1,127 s on 16 vCPUs (AMD EPYC).", "a search of a guest's sites and forms on the learned potential PET-MAD (144 atoms): 41 s on 16 vCPUs (AMD EPYC).", "r²SCAN runs of the wide cell without a guest, in the DFT code, 2 runs (144 atoms): 202 to 1,258 s each on 16 vCPUs (AMD EPYC).", "r²SCAN relaxation and single point of a guest at one site, in the DFT code, 5 runs (144 atoms): 3,407 to 4,944 s each on 16 vCPUs (AMD EPYC, Intel Xeon).", "PBEsol search for the perfect crystal's volume, in the DFT code (2 atoms): 7 s on 8 vCPUs (AMD EPYC).", "PBEsol single points on r²SCAN's structures, in the DFT code, 3 runs (144 atoms): 586 to 913 s each on 16 vCPUs (AMD EPYC, Intel Xeon).", "RPBE search for the perfect crystal's volume, in the DFT code (2 atoms): 9 s on 8 vCPUs (AMD EPYC).", "RPBE single points on r²SCAN's structures, in the DFT code, 3 runs (144 atoms): 734 to 991 s each on 16 vCPUs (AMD EPYC, Intel Xeon)."]}